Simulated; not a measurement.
{"formula": "Hf5Te8", "space_group": "C2/m", "property": "plasma frequency and Fermi velocity", "method": {"name": "r²SCAN+rVV10", "program": "The DFT code and BoltzTraP2 26.3.1", "known_error": "In our tests on 28 metals, its plasma frequencies missed the measured ones by 13% in the median and were mostly too high, most of all in the magnets Fe and FeSn, at 1.7 and 2.6 times the measured."}, "notes": ["BoltzTraP2 interpolated the bands from 433 irreducible k-points. The sums over the Fermi surface are at 300 K, without spin–orbit coupling. The plasma frequency is Drude's, unscreened. All electrons are taken to have one mean free path λ, which isn't calculated. Correlations that make electrons heavier are left out."], "values": {"plasma_frequency_eV": 2.41, "rms_fermi_velocity_1e5_m_per_s": 4.04, "resistivity_times_mean_free_path_1e-16_ohm_m2": 35.7, "lowest_plasma_frequency_eV": 1.35, "highest_plasma_frequency_eV": 2.83, "resistivity_times_mean_free_path_along_best_axis_1e-16_ohm_m2": 26.4, "resistivity_times_mean_free_path_along_worst_axis_1e-16_ohm_m2": 102}, "structure": {"cell": {"a": 13.221, "b": 8.03, "c": 9.539, "beta": 133.43}, "sites": [["Hf", "2a", 0, 0, 0], ["Hf", "4h", 0, 0.2717, 0.5], ["Hf", "4i", 0.2521, 0, 0.0163], ["Te", "4i", 0.0444, 0, 0.3404], ["Te", "4i", 0.4496, 0, 0.6712], ["Te", "8j", 0.2039, 0.2605, 0.1727]], "relaxed_in": "r²SCAN+rVV10", "starting_structure": "a guess, made by putting other elements into another crystal's structure, and relaxing or resizing it with learned potentials"}, "ground_state": {"method": "r²SCAN+rVV10", "program": "dft", "energy_above_hull_meV_per_atom": 0, "magnetic_order": "none"}, "notes_on_the_results": {"notes": ["The plasma frequency is 2.83 eV at 4° from the normal to the ab plane, 2.76 along b and 1.35 at 4° from a, with a root mean square of 2.41. On their own k-mesh, these sums have 0.39 states per eV and atom at the Fermi level.", "The resistivity times λ is 26.4 × 10⁻¹⁶ Ω m² at 3° from the normal to the ab plane, 27.4 along b and 102 at 3° from a, with a harmonic mean of 35.7."]}, "run_times": {"this_property": ["r²SCAN+rVV10 single point with band energies, 5 runs (13 atoms, 5×5×5 k-mesh): from 26 s (bands at 60 k-points) to 59 s (bands at 433 k-points) on 16 vCPUs (AMD EPYC), summing to 3.2 min.", "BoltzTraP2, band interpolation and Boltzmann transport, 3 runs (13 atoms, 6 bands): from 4 s (60 irreducible k-points) to 5 s (433 irreducible k-points) on 4 vCPUs (AMD EPYC), summing to 13 s.", "Together these used 52 vCPU-minutes."]}}